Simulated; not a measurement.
{"film": "amorphous InGaZnO₄ of low density (4.75 g/cm³)", "defect": "one F in place of an O", "series": "F atoms in place of O in amorphous InGaZnO₄ of low density (4.75 g/cm³), from site to site", "method": "Plane-wave PAW DFT in our DFT code, at the one k-point (¼, ¼, ¼) and at the film's own fixed lattice. r²SCAN found the structures, with the middle of a smooth cutoff at 330 eV in the searches and then at 540 eV. HSE06, DD-PBE0 and HISS are single points at those structures, at 510 eV. DD-PBE0 has 1/ε∞ = 0.337 of exact exchange, by the film's calculated ε∞, and HISS is a double range-separated hybrid. An even number of electrons was relaxed without spin, and then tested for a lower magnetic state in r²SCAN, but not in the hybrids. \"HSE06, relaxed\" is no single point, but has each structure converged again in HSE06. At each charge DFT relaxed starting structures about the site. Where a first round of those gave a form of the wanted sort, with an even number of electrons, a learned potential proposed more. The lowest form of that sort was taken, which needn't be the lowest in the cell. Where hops were searched, it then settled, step by step, into any lower minimum that it reaches with its charge kept, either over less than 0.2 eV or, if that minimum is no hop away, by a way no higher than its lowest hop. The film wasn't annealed about it. At +1 it's the ion F⁻ at the chosen O's site, or within 2.5 Å of it. At −1, r²SCAN searched for a form that traps two further electrons on metals, of which one lies within 4.2 Å of that site or of the ion. Where there is none, or the level (+1/−1) lies over the conduction edge, it's a shallow donor as far as this search shows, and any such trap is at most metastable. Its starts had the ion at or beside its site, so that form and level are for an ion that has had no time to diffuse away. Parting into a neutral vacancy and a distant ion is often lower, and is estimated apart, where both were calculated. That adds the vacancy's formation energy to that of the added ion that is its cell's lowest in r²SCAN, with no interaction or barrier. Charge 0 wasn't searched, since all three traps of one electron that we tested gave it to the band in a larger cell. A hop moves the defect by over 1.5 Å, or changes which anions are bonded to each other. It keeps its charge all the way, and in r²SCAN has a barrier back of at least 0.15 eV. Ways on which the charge leaves for a band weren't aimed at, and don't count. A move of under 2.5 Å counts only if the ion both loses a metal and gains one. Changing places with an O was hardly searched. A hop may only cross the void that it's in, and leaving that can take several times as much, so the lowest doesn't show how mobile it is. Its hops were aimed at places between the film's atoms. Most leave its own site vacant, though an O may move in. Those by way of a second vacancy, which may be far lower, weren't searched. A hop's barrier is r²SCAN's highest saddle over the start, with no zero-point energy or correction for images. Where it has several, those within 0.1 eV of that one were tested too, and some lower ones, as where its prefactor is large. Its rate adds the waiting time over any of them that lengthens the wait by a quarter or more in some method. An untested one may still be the slowest. A rate is along that one way, and counts no time in any minimum but the start. A hop's end may fall further. A single hop may be undone, so these aren't the activation energies of diffusion. Climbing-image nudged elastic bands (NEBs) ran towards the likeliest neighbouring minima. A saddle was sought at each hump, and any that converged was relaxed down both sides, until saddles, or NEBs with no hump, joined the two ends, or a few rounds had run. The lowest hops found are given, with each sort of end in turn. Rates are from harmonic transition-state theory with quantum modes and no thermal expansion, times Skodje and Truhlar's tunnelling factor for a parabolic barrier. A prefactor is one saddle's rate divided by exp(−barrier/kT), so it includes the zero-point energy, which the barrier leaves out. Every method's rate has r²SCAN's prefactor, in which any other mode within 15 cm⁻¹ of zero counts as 15. The modes are the whole cell's, at the lower cutoff. Structures and charges are r²SCAN's. A way that was still unjoined after a few rounds of NEBs was dropped, unless those put it under every joined hop, in which case more were run. In, Ga and Zn count as bonded to O, F or N within 2.65, 2.35 and 2.5 Å, and to Cl within 0.35 more. Two anions are bonded within 2.1 Å, or 2.3 with Cl. A metal's count of O leaves out an added O₂. Its bond to O is broken or made if it passes that length by 0.15 Å on both sides.", "film's_making": "The film is modelled by 8 cubic, periodic and stoichiometric cells of 168 atoms, with no surface and no hydrogen of their own. A learned potential cooled each from a melt, at 10 K/ps from 1,900 to 700 K, in a swollen box that it then released, which left it less dense, with wider voids. r²SCAN relaxed the cells to zero pressure, though a cube keeps a shear stress of about 1 GPa, and aged them: it put a vacancy (neutral, and +2) or a proton at each O, or a hydride beside each metal atom, relaxed, undid that and relaxed again, and kept any form that was over 0.04 eV lower with no O–O or metal–metal bond. A wider search can still find lower ones. A sputtered or ALD film isn't made so, and its structure may differ.", "known_errors": "At 14 sites of seven such defects in two compositions, r²SCAN's search was repeated with about twice the starts and paths. Two, of F and Cl in an O's place, found lower starts and hadn't ended. Of the others' 14 lowest barriers, eight stayed within 0.05 eV, and six fell, by 3 to 23%, so a lower hop is often missed. Converged again in cells four times as large, in r²SCAN at the lower cutoff, 13 barriers moved by 0.06 eV (root mean square; 4% of their mean), and one of them by about 20%. Another, which moves 26 atoms, didn't converge there. At the same structures, 94 r²SCAN barriers, none of them O₂'s, differed in VASP by 0.05 eV (root mean square; 4% of their mean), and the oxide ion's by 9%. Against the RPA at the same structures, 131 barriers of F, Cl, N₂ and the oxide ion differed by 8% in r²SCAN, 4% in HSE06, 5% in DD-PBE0 and 14% in HISS (root mean squares, over their mean of 1.3 eV). These defects' prefactors weren't tested, and nor was the harmonic approximation.", "lab_check": "We know of no measured barrier or rate that is surely this defect's, so these values are unchecked.", "cell": {"atoms": "In24 Ga24 Zn24 O96", "side_Å": 13.71, "film's_density_g/cm³": 4.75}, "site": "cell 4, site 166 (GaZn3), an O that was chosen at random, apart from its cell's others", "charges": [{"charge": "+1", "start": {"it_is": "a fluoride ion", "its_anions": [{"atom": "F", "its_metals_(and_how_many_O_each_has)": "Ga at 1.90 Å (3 O), Zn at 2.10 Å (3 O), Zn at 2.21 Å (3 O)", "Bader_charge_e": -0.79}]}, "search": "18 relaxations at neighbouring places, 16 NEBs and 19 saddles, some of which may be the same", "hops": [{"hop": "F moves to another place", "its_move_Å": 4.93, "its_metals": {"kept": "Zn", "lost": "GaZn", "gained": "In"}, "from_its_site_at_the_start_and_the_end_Å": [0.2, 4.9], "an_O_ends_within_1_Å_of_where_it_was": false, "saddles_on_the_way": 4, "film's_change": {"furthest_move": "F by 4.93 Å", "move_over_0.5_Å": "1 F, 1 Zn, 1 Ga and 3 O", "bonds_broken": "2 In–O and 1 Zn–O", "bonds_made": "2 In–O, 1 Ga–O and 1 Zn–O"}, "saddle": {"its_unstable_mode_moves_most": "F", "its_anions": [{"atom": "F", "its_metals_(and_how_many_O_each_has)": "Zn at 1.96 Å (3 O), Zn at 2.01 Å (3 O)", "Bader_charge_e": -0.78}], "atoms_within_3.5_Å_of_the_moving_F_xyz": "F 0.00 0.00 0.00; Zn -0.47 -1.38 -1.31; Zn 1.38 -1.20 0.82; O -0.33 2.30 1.15; O 1.34 -2.09 -0.86; O -2.08 -1.64 -0.27; O 2.19 0.29 1.70; Zn 0.80 1.39 2.34; In -2.41 -1.62 1.78; Zn 0.64 3.37 0.02", "imaginary_wavenumber_cm⁻¹": 78}, "end": {"it_is": "a fluoride ion", "its_anions": [{"atom": "F", "its_metals_(and_how_many_O_each_has)": "Zn at 2.00 Å (3 O), In at 2.09 Å (4 O)", "Bader_charge_e": -0.8}]}, "end_over_the_start_eV": {"r²SCAN": 0.93, "HSE06": 1.02, "DD-PBE0": 1.07, "HISS": 1.13, "HSE06, relaxed": 1.01}, "barrier_eV": {"r²SCAN": 2.06, "HSE06": 2.11, "DD-PBE0": 2.18, "HISS": 2.27, "HSE06, relaxed": 2.1}, "barrier's_range_across_methods": {"eV": 0.21, "percent_of_their_mean": 10}, "zero-point_change_eV": -0.02, "rates": {"100 °C": {"prefactor_THz": 20.0, "log10_of_the_rate_per_second": {"r²SCAN": -14.5, "HSE06": -15.2, "DD-PBE0": -16.2, "HISS": -17.3, "HSE06, relaxed": -15.1}, "range_in_decades": 2.8}, "250 °C": {"prefactor_THz": 19.0, "log10_of_the_rate_per_second": {"r²SCAN": -6.6, "HSE06": -7.1, "DD-PBE0": -7.8, "HISS": -8.6, "HSE06, relaxed": -6.9}, "range_in_decades": 2.0}, "400 °C": {"prefactor_THz": 18.0, "log10_of_the_rate_per_second": {"r²SCAN": -2.2, "HSE06": -2.5, "DD-PBE0": -3.1, "HISS": -3.7, "HSE06, relaxed": -2.4}, "range_in_decades": 1.6}}}], "barriers_of_the_other_hops_that_were_found,_in_r²SCAN_at_the_lower_cutoff_eV": [2.35, 2.44, 2.49, 3.04], "notes": ["r²SCAN's search also met a minimum 0.90 eV under the start, with the defect 2.9 Å away and 3 of the atoms moved by over 0.5 Å."]}], "note_on_the_runs": "A run of rough relaxations has up to four, with the time of all and the steps of the longest.", "run_times": ["rough r²SCAN relaxations of a search, in our DFT code, 5 runs (168 atoms): 1,020 to 2,787 s each on 4 vCPUs (AMD EPYC, Intel Xeon).", "rough r²SCAN bands, with their saddles and descents, in our DFT code, 16 runs (168 atoms): 406 to 8,048 s each on 4 vCPUs (AMD EPYC, Intel Xeon).", "r²SCAN saddle search and single point, in our DFT code (168 atoms): 333 s on 8 vCPUs (AMD EPYC).", "single points in HSE06, DD-PBE0, HISS, with the search for lower states, in our DFT code, 2 runs (168 atoms): 41 to 49 s each on one H100.", "HSE06 saddle search and single point, in our DFT code (168 atoms): 36 s on one H100.", "r²SCAN relaxation and single point, in our DFT code (168 atoms): 210 s on 8 vCPUs (AMD EPYC).", "HSE06 relaxation and single point, in our DFT code (168 atoms): 26 s on one H100.", "the whole cell's rough r²SCAN force constants, by finite differences, in our DFT code, 2 runs (168 atoms): 238 s each on one H100."]}